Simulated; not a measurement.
{"property": "local vibrational modes of a defect", "host": "silicon", "formula": "Si", "defect": "B on a site of Si", "symbol": "B_Si", "charge": "-1", "space_group_of_the_host": "Fd-3m", "series": ["Local modes of an atom on a site of Si in silicon", "Local modes of B_Si in silicon, by charge", "Local modes of B_Si(-1) across hosts"], "method": "Every value is calculated by DFT, and not measured, in the plane-wave PAW program VASP 6.6.1, and is in the meta-GGA r²SCAN unless it's under another method's name. The cell has 216 sites, on the lattice of r²SCAN in our DFT code, with one mean-value k-point, a cutoff of 500 eV and the PAW files B_GW and Si. Its charge has a uniform background, and its forces no correction for that. Each run began with a rough one in PBEsol, from neutral atoms, whose mismatch in charge can set off a BRMIX warning there. The form and spin that it starts from were the lowest at this charge in HSE06, in a search of many sites, shapes and spins in our DFT code, on an earlier build, in which this charge is stable for some Fermi levels. That leaves out states whose carrier spreads into the host's bands. Such a search misses a lower form in about 4% of cases. r²SCAN relaxed that start, and moved the light atom (B#1) by ±0.02 Å along three axes. The other force constants began as the perfect supercell's in r²SCAN, with guessed springs for new bonds. Those that a local mode needs were then calculated, by further moves along it, until at least 95% of it lay along calculated moves. That analysis is by our own code. To compare methods, r²SCAN, the screened hybrid HSE06 and the GGAs PBEsol and RPBE were each set to relax the defect in a cell of 64 sites with one k-point, and to move it there along the highest of those modes, up to three (only the highest of a degenerate set), allowing for a small change in their shape. All keep that one lattice. Each method's own would change its values. There is no dispersion term, spin–orbit coupling, temperature or zero-point expansion of the lattice.", "lab_check": "For modes of heavier atoms, r²SCAN passed a check against 45 measured lines in semiconductors, with none in an oxide. It found no mode for one. Its harmonic values of the rest were 2.0% off on average and 9% at worst, and its changes between defects in one host were 8% off, with the right sign in 269 of the 270 that were over 3%. HSE06 was about 2% off, and PBEsol and RPBE 3 to 4% too low. Over both H and heavier atoms, 45 isotope shifts were 4.6% off. Most of the measured lines were read in abstracts, reviews and tables, and no mode in a gap of the host's bands was among them.", "known_error": "In four defects in silicon, a 2×2×2 k-mesh changed the local modes in this cell by at most 1.3%. But it changed the two of H beside Pt by 6% and 25%, and H beside Ag didn't converge on it, so a defect with a deep level and a soft bond can be much further off. Harder PAW files at 950 eV changed 115 defects' modes by 0.5% on average and 7% at most. Moving every atom changed three defects' by at most 0.2%. A mode near a band's edge can count as local in one cell and not in another, and one can be missed if it's weakly localised, above all in a gap, or if it lies mostly on a displaced neighbour. Under 1,000 cm⁻¹ HSE06's values, which come from its forces, are now and then rough. ", "definitions": "A local mode here lies outside the perfect crystal's phonon bands (over 1% above their top, or in a gap and 2.5% clear of them), and has at least 30% of its kinetic energy on the light atoms and their neighbours. The defect's other atoms may have modes of their own, which are given apart, and only where they were calculated and lie over 2% above the bands. The point group is that of the atoms within about 3 Å of the defect, to 0.05 Å. Modes that it makes degenerate are given as one, at their mean, since the cell's shape and its k-points can split them, and can lower the point group too. Wavenumbers are harmonic unless they're called anharmonic, and are for each element's commonest isotope. Whether a mode shows in infrared absorption or Raman scattering isn't calculated. A light atom's force constants and own wavenumbers are with every other atom held, along its three principal axes, and aren't lines of a spectrum. Its quartiles are those of the wavenumbers among which its kinetic energy along that axis is shared once all atoms move. Inside the host's bands these are rough, since they rest mostly on the perfect crystal's force constants, and are no sharp lines. A small v is a vacancy.", "structure_in_r²SCAN": {"shape": "One B lies on a 4-fold site of Si, with 4 Si at 2.08 to 2.09 Å.", "point_group": "Td", "atoms_Å": {"B#1": "0.000 0.000 0.000", "Si#2": "1.200 -1.208 -1.202", "Si#3": "1.202 1.202 1.208", "Si#4": "-1.209 1.200 -1.203", "Si#5": "-1.205 -1.206 1.204"}, "largest_force_left_eV/Å": 0.008}, "electrons_in_r²SCAN": {"net_spin_μB": 0, "least_gap_within_one_spin_at_the_k_point_eV": 1.09, "energies_of_other_net_spins_above_it_unrelaxed_with_64_sites_and_one_k_point_eV": {"2 μB": 1.28}}, "top_of_the_host's_phonon_bands_in_r²SCAN": "519 cm⁻¹, from the force constants of a perfect cell of 216 sites.", "local_modes": [{"r²SCAN_wavenumber_cm⁻¹": 613, "degeneracy": 3, "split_in_this_cell_into_cm⁻¹": [616, 615, 609], "lies": "18% above the host's phonon bands", "shares_of_its_kinetic_energy": {"B#1": 0.79, "Si#2": 0.05, "Si#4": 0.05, "Si#5": 0.05, "Si#3": 0.05}, "isotopes_in_r²SCAN": [{"change": "¹⁰B in place of ¹¹B at B#1", "wavenumber_cm⁻¹": 637, "shift_cm⁻¹": 23.9}], "by_method_with_64_sites_and_one_k_point_cm⁻¹": {"r²SCAN": 615, "HSE06": 629, "PBEsol": 622, "RPBE": 624}, "methods'_range_as_%_of_their_mean": 2.4}], "light_atoms_in_r²SCAN": [{"atom": "B#1", "neighbours_Å": {"Si#2": 2.085, "Si#4": 2.085, "Si#3": 2.085, "Si#5": 2.087}, "principal_axes": [{"axis": "0.75 -0.65 0.10", "force_constant_eV/Å²": 12.9, "own_wavenumber_cm⁻¹": 565, "quartiles_cm⁻¹": [620, 620, 620]}, {"axis": "0.31 0.48 0.82", "force_constant_eV/Å²": 12.9, "own_wavenumber_cm⁻¹": 565, "quartiles_cm⁻¹": [620, 620, 620]}, {"axis": "0.58 0.59 -0.56", "force_constant_eV/Å²": 12.6, "own_wavenumber_cm⁻¹": 559, "quartiles_cm⁻¹": [610, 610, 610]}]}], "bonds_by_method_with_64_sites_and_one_k_point_Å": {"mean from B#1 to Si#2, Si#4, Si#3 and Si#5": {"r²SCAN": 2.095, "HSE06": 2.093, "PBEsol": 2.083, "RPBE": 2.089}}, "host_crystal": {"primitive_cell_Å": ["0.0000 2.7221 -2.7221", "-2.7221 -2.7221 0.0000", "0.0000 2.7221 2.7221"], "supercell_matrices": {"216 sites": [[-3, -6, -3], [-3, 0, 3], [-3, 0, -3]], "64 sites": [[-2, -4, -2], [-2, 0, 2], [-2, 0, -2]]}}, "run_times": ["r²SCAN relaxation, force constants and local modes, in VASP, in the main cell (216 atoms): 3,619 s on 32 vCPUs (AMD EPYC).", "r²SCAN relaxation and displacements, in VASP, in the small cell (64 atoms): 131 s on 16 vCPUs (AMD EPYC).", "HSE06 relaxation and displacements, in VASP, in the small cell (64 atoms): 276 s on 16 vCPUs (AMD EPYC).", "PBEsol relaxation and displacements, in VASP, in the small cell (64 atoms): 91 s on 16 vCPUs (AMD EPYC).", "RPBE relaxation and displacements, in VASP, in the small cell (64 atoms): 47 s on 16 vCPUs (AMD EPYC).", "r²SCAN single point at another spin, in VASP, in the small cell (64 atoms): 39 s on 16 vCPUs (AMD EPYC)."]}